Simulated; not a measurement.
{"property": "wetting of a surface by a metal: the energies of its first pseudomorphic layers", "metal": "Mo", "substrate": "bare TiC(100)", "series": ["Whole layers on bare TiC(100), by the metal", "Whole layers of Mo, by the substrate"], "slab": "The slab was cut from the bulk crystal, with 4 atomic layers. The lowest 2 are held at the bulk's places. Its cell has 8 atoms. ", "method": "Plane-wave PAW DFT, with a dipole correction, a 16×16 k-mesh shifted off Γ and 0.15 eV of Gaussian smearing, from which the energies are extrapolated to none. r²SCAN+rVV10 (cutoff 450 eV) chose the structures. PBEsol (420 eV), rev-vdW-DF2 (420 eV) and RPBE (420 eV) relaxed those again wherever they give a value, with no wider search. All are on r²SCAN+rVV10's lattice. In the DFT code each final energy had a search for lower electronic states with collinear spins, which doesn't try every magnetic order. There is no spin–orbit, zero-point or thermal term, and no vibrations were calculated. The free atom is in each method's lowest state, which needn't be the real atom's.", "search": "Each layer has one atom in the face's smallest cell. It was relaxed from several symmetric places on each of the lowest stacks so far. Each method then relaxed the best again from a shifted start with no symmetry, while the other places may be saddles. The face's smallest cell allows nothing with a longer period, such as a slightly denser or looser layer, a dislocation, a ripple, or an alloy or antiferromagnetic order within a layer, any of which could lie lower. The clean face is unreconstructed too, which favours wetting where the real one reconstructs.", "definitions": "A layer's energy is the best stack's with it less the best without it, for each atom, over the unstrained bulk metal. If the first is negative, a whole layer is lower than large islands on this bare surface, so the metal wets it in equilibrium. If it's positive, this pseudomorphic layer alone doesn't wet.", "known_errors": "This method missed our own mark against measurements. In r²SCAN+rVV10 the first layer's sign gave the observed growth in 29 of 35 pairs, and wrongly said 'wets' in 1 and 'does not wet' in 5, while guessing that metals alone are wetted gets 29. Most of the latter misses are cobalt's. Real growth needn't be in equilibrium, and no nitride or carbide was among those pairs. On twelve of their own faces, metals' layers, which should be zero, were within 0.04 eV of it (about 1% of their cohesive energies). The smallest cell can hold a layer that isn't stable. ", "layers'_energies_over_the_bulk_metal_eV": {"layer 1": {"r²SCAN+rVV10": 1.35, "PBEsol": 1.26, "rev-vdW-DF2": 1.18, "RPBE": 1.17}, "layer 2": {"r²SCAN+rVV10": -0.13, "PBEsol": -0.19, "rev-vdW-DF2": -0.12, "RPBE": -0.02}, "layer 3": {"r²SCAN+rVV10": 0.35, "PBEsol": 0.3, "rev-vdW-DF2": 0.28, "RPBE": 0.27}}, "agreement_on_the_sign": {"layer 1": "all 4 methods agree", "layer 2": "too close to tell, as a value is within 0.04 eV of zero", "layer 3": "all 4 methods agree"}, "first_layer's_change_of_the_surface_energy_J_per_m2": {"r²SCAN+rVV10": 2.31, "PBEsol": 2.16, "rev-vdW-DF2": 2.03, "RPBE": 2.01}, "first_layer's_binding_against_free_atoms_eV": {"r²SCAN+rVV10": 4.64, "PBEsol": 5.86, "rev-vdW-DF2": 5.58, "RPBE": 4.48}, "free_atom's_unpaired_electrons": {"r²SCAN+rVV10": 6.0, "PBEsol": 6.0, "rev-vdW-DF2": 6.0, "RPBE": 6.0}, "bulk_metal_cohesive_energy_eV": {"r²SCAN+rVV10": 5.99, "PBEsol": 7.12, "rev-vdW-DF2": 6.76, "RPBE": 5.65}, "in_r²SCAN+rVV10": {"surface_cell_ang": [[2.542, -1.695], [1.695, 2.542]], "bulk_metal": "bcc, with a = 3.143 Å", "principal_strains_of_the_layers_percent": {"against its own bcc (100)": [-2.8, -2.8]}, "clean_slab": {"work_function_eV": 4.52}, "with 1 layer": {"neighbours_beneath_from_the_first_layer_up": ["1 C at 1.96 Å, and straight above C at a depth of 1.96 Å"], "top_layer's_other_places_over_this_one_eV": {"2 C at 2.20 Å and 2 Ti at 2.53 Å": 0.65}, "bader_charges_from_the_first_layer_up_e": [0.13], "Hirshfeld_moments_from_the_first_layer_up_muB": [0.0], "top_layer's_d_band_centre_within_-10_to_8_eV_of_the_Fermi_level_eV": -0.03, "work_function_eV": 4.08, "atoms_ang": ["Ti 0.000 0.000 2.000", "C 2.118 0.424 2.000", "C 0.000 0.000 4.160", "Ti 2.118 0.424 4.160", "Ti 0.000 0.000 6.298", "C 2.118 0.424 6.317", "Ti 2.118 0.424 8.382", "C 0.000 0.000 8.520", "Mo 0.000 0.000 10.481"]}, "with 2 layers": {"neighbours_beneath_from_the_first_layer_up": ["1 C at 2.08 Å, and straight above C at a depth of 2.08 Å", "4 Mo at 2.52 Å, and straight above Ti at a depth of 3.44 Å"], "bader_charges_from_the_first_layer_up_e": [0.31, -0.18], "Hirshfeld_moments_from_the_first_layer_up_muB": [0.0, 0.0], "top_layer's_d_band_centre_within_-10_to_8_eV_of_the_Fermi_level_eV": 0.2, "work_function_eV": 4.13, "atoms_ang": ["Ti 0.000 0.000 2.000", "C 2.118 0.424 2.000", "C 0.000 0.000 4.160", "Ti 2.118 0.424 4.160", "Ti 0.000 0.000 6.303", "C 2.118 0.424 6.318", "Ti 2.118 0.424 8.408", "C 0.000 0.000 8.484", "Mo 0.000 0.000 10.563", "Mo 2.118 0.424 11.851"]}, "with 3 layers": {"neighbours_beneath_from_the_first_layer_up": ["1 C at 2.06 Å, and straight above C at a depth of 2.06 Å", "4 Mo at 2.66 Å, and straight above Ti at a depth of 3.69 Å", "4 Mo at 2.63 Å and 1 Mo at 3.04 Å, and straight above Mo at a depth of 3.04 Å"], "bader_charges_from_the_first_layer_up_e": [0.24, -0.01, -0.08], "Hirshfeld_moments_from_the_first_layer_up_muB": [0.18, -0.1, 0.75], "top_layer's_d_band_centre_within_-10_to_8_eV_of_the_Fermi_level_eV": -0.13, "work_function_eV": 4.06, "atoms_ang": ["Ti 0.000 0.000 2.000", "C 2.118 0.424 2.000", "C 0.000 0.000 4.160", "Ti 2.118 0.424 4.160", "Ti 0.000 0.000 6.304", "C 2.118 0.424 6.312", "Ti 2.118 0.424 8.406", "C 0.000 0.000 8.487", "Mo 0.000 0.000 10.550", "Mo 2.118 0.424 12.094", "Mo 4.237 0.847 13.592"]}}, "run_times": ["r²SCAN+rVV10 relaxation of a clean slab (8 atoms): 42 s on 16 vCPUs (AMD EPYC).", "r²SCAN+rVV10 relaxation of whole layers, with the search for lower states, in the DFT code, 6 runs (9 to 11 atoms): 75 to 623 s each on 8 vCPUs (AMD EPYC).", "r²SCAN+rVV10 relaxation of whole layers from a shifted start, with no symmetry, in the DFT code, 7 runs (9 to 11 atoms): 32 to 205 s each on 8 vCPUs (AMD EPYC).", "PBEsol relaxation of a clean slab (8 atoms): 7 s on 16 vCPUs (AMD EPYC).", "PBEsol relaxation of whole layers, with the search for lower states, in the DFT code, 3 runs (9 to 11 atoms): 28 to 42 s each on 8 vCPUs (AMD EPYC).", "PBEsol relaxation of whole layers from a shifted start, with no symmetry, in the DFT code, 3 runs (9 to 11 atoms): 25 to 49 s each on 8 vCPUs (AMD EPYC).", "rev-vdW-DF2 relaxation of a clean slab (8 atoms): 9 s on 16 vCPUs (AMD EPYC).", "rev-vdW-DF2 relaxation of whole layers, with the search for lower states, in the DFT code, 3 runs (9 to 11 atoms): 37 to 46 s each on 8 vCPUs (AMD EPYC).", "rev-vdW-DF2 relaxation of whole layers from a shifted start, with no symmetry, in the DFT code, 3 runs (9 to 11 atoms): 23 to 37 s each on 8 vCPUs (AMD EPYC).", "RPBE relaxation of a clean slab (8 atoms): 9 s on 16 vCPUs (AMD EPYC).", "RPBE relaxation of whole layers, with the search for lower states, in the DFT code, 3 runs (9 to 11 atoms): 29 to 49 s each on 8 vCPUs (AMD EPYC).", "RPBE relaxation of whole layers from a shifted start, with no symmetry, in the DFT code, 3 runs (9 to 11 atoms): 28 to 50 s each on 8 vCPUs (AMD EPYC).", "r²SCAN+rVV10 single point of a clean slab, with the search for lower states, in the DFT code (8 atoms): 41 s on 16 vCPUs (AMD EPYC).", "r²SCAN+rVV10 states of a free atom in the DFT code (1 atoms): 25 s on 8 vCPUs (AMD EPYC).", "r²SCAN+rVV10 relaxation of a bulk metal in the DFT code (1 atoms): 9 s on 8 vCPUs (AMD EPYC).", "PBEsol single point of a clean slab, with the search for lower states, in the DFT code (8 atoms): 27 s on 16 vCPUs (AMD EPYC).", "PBEsol states of a free atom in the DFT code (1 atoms): 10 s on 8 vCPUs (AMD EPYC).", "PBEsol relaxation of a bulk metal in the DFT code (1 atoms): 7 s on 8 vCPUs (AMD EPYC).", "rev-vdW-DF2 single point of a clean slab, with the search for lower states, in the DFT code (8 atoms): 26 s on 16 vCPUs (AMD EPYC).", "rev-vdW-DF2 states of a free atom in the DFT code (1 atoms): 18 s on 8 vCPUs (AMD EPYC).", "rev-vdW-DF2 relaxation of a bulk metal in the DFT code (1 atoms): 7 s on 8 vCPUs (AMD EPYC).", "RPBE single point of a clean slab, with the search for lower states, in the DFT code (8 atoms): 24 s on 16 vCPUs (AMD EPYC).", "RPBE states of a free atom in the DFT code (1 atoms): 9 s on 8 vCPUs (AMD EPYC).", "RPBE relaxation of a bulk metal in the DFT code (1 atoms): 7 s on 8 vCPUs (AMD EPYC)."]}